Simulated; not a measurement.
{"formula": "LaAuAl5", "space_group": "P4/mmm", "property": "orbital make-up of the electronic states", "method": {"name": "r²SCAN, with Löwdin's projections of the states", "program": "our DFT code", "known_error": "In our tests on 61 crystals, our DFT code and VASP agreed within 0.05 eV on a centre and 1 point on a share nine times in ten, but another choice of orbitals often changes a share by 10 to 60% of itself, and typically moves a centre by 0.1 eV, or by 0.3 for an early metal's d and 0.7 for a metal's p."}, "notes": ["Our DFT code projects the states on free atoms' orbitals, made orthogonal by Löwdin's method, and our own script averages over energy, so counts and shares are approximate.", "A shell's centre is the mean energy of the middle 80% of its filled states, over all its element's atoms, and its marks are the means around their 10% and 90% points. Its count includes its share of the bonds, so a formally empty shell has one too.", "Energies are from the Fermi level, and states are counted down to −12 eV, or −17 for La 5d and Al 3p. A shell may have gaps between its marks, so its centre is a mean and needn't be a level. Weight in a distant band can pull a mark far out, and the centre too.", "Densities of states are of both spins, and are converged to about 5%, except beside narrow peaks and in dips. Those at the Fermi level are averaged over about 0.1 eV, so beside a steep edge they take in its tail.", "The rest of the states lies in shells that aren't named, such as most elements' outer s, or in no orbital, as between the atoms. Most metals' empty p shells aren't projected on, so their neighbours' counts and shares take in part of that weight.", "The d shell of La is wide enough to take in part of the neighbours' states, so its weight in the filled states and at the Fermi level can be too high.", "The f shell of La is empty in the free atom, so its count is mixed in from other states, and its weight in the filled states and at the Fermi level depends much on the projection.", "These states are calculated without spin–orbit coupling, which would split Au 5d."], "structure": {"cell": {"a": 4.447, "c": 7.113}, "sites": [["La", "1a", 0, 0, 0], ["Au", "1b", 0, 0, 0.5], ["Al", "1c", 0.5, 0.5, 0], ["Al", "4i", 0, 0.5, 0.2992]], "relaxed_in": "r²SCAN", "starting_structure": "a guess, made by putting other elements into a known structure and scaling its cell"}, "values": {"filled_shells": {"La 5d": {"electrons_per_atom": 2.9, "centre_eV": -2.85, "lower_mark_eV": -6.3, "upper_mark_eV": -0.7}, "La 4f": {"electrons_per_atom": 0.2, "centre_eV": -1.28, "lower_mark_eV": -4.1, "upper_mark_eV": -0.2}, "Au 5d": {"electrons_per_atom": 9.5, "centre_eV": -6.72, "lower_mark_eV": -7.6, "upper_mark_eV": -5.3}, "Al 3p": {"electrons_per_atom": 2.0, "centre_eV": -3.67, "lower_mark_eV": -8.8, "upper_mark_eV": -0.9}}, "states_at_the_fermi_level_per_eV_per_atom": 0.28, "mean_states_per_eV_per_atom_in_ranges_from_the_fermi_level": {"−1.5 to 0 eV": 0.29, "−0.3 to 0 eV": 0.26, "0 to 0.3 eV": 0.32, "0 to 1.5 eV": 0.43}, "shares_at_the_fermi_level_percent": {"Al 3p": 48, "La 5d": 17, "La 4f": 7, "Au 5d": 4, "the rest": 25}, "states_at_the_fermi_level_per_eV_per_atom_of_its_element": {"La 5d": 0.33, "La 4f": 0.14, "Au 5d": 0.071, "Al 3p": 0.19}}, "ground_state": {"method": "r²SCAN", "program": "our DFT code", "energy_above_hull_meV_per_atom": 185, "magnetic_order": "none"}, "notes_on_the_results": {"notes": ["Within 1.5 eV of the Fermi level the density of states, per eV and atom and averaged over about 0.1 eV, is highest (0.53) at +0.55 eV. Within 1.5 eV of the Fermi level it is lowest (0.24) at −0.80 eV."]}, "run_times": {"this_property": ["Our DFT code, r²SCAN single point with density of states (7 atoms, 320 k-points, 2,025-point k-mesh for the density of states): 22 s on 4 vCPUs (AMD EPYC)."]}}